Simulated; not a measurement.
{"formula": "Eu3PaO6", "space_group": "R-3", "property": "band gap", "method": {"name": "HSE06, without phonons or spin–orbit coupling", "program": "dft", "known_error": "In our tests HSE06 and r²SCAN disagreed on which magnets are half-metals, as on Co₂MnSi and Co₂FeSi, and we have no test of one spin's gap against measurement."}, "notes": ["HSE06 exaggerates a metal's splitting of the spins, and can make a half-metal of one that really has no such gap, or no moments.", "The calculation keeps the crystal's symmetry, so it could miss a gap that needs orbitals or charges to order, or atoms to pair.", "The remaining notes are on the crystal's structure and ground state.", "Few compounds of Pa have been made, so a missing competing phase is likelier than usual.", "r²SCAN can make the volume of a compound of divalent Eu 5% too small.", "r²SCAN can choose the wrong magnetic order in a metal."], "caution": "The crystal's structure or ground state is in some doubt; see the notes after the results.", "values": {"band_gap_eV": 0.0, "gap_of_one_spin_eV": 5.43}, "structure": {"cell": {"a": 10.001, "c": 11.79}, "sites": [["Eu", "18f", 0.0366, 0.2664, 0.2121], ["Pa", "3a", 0, 0, 0], ["Pa", "3b", 0, 0, 0.5], ["O", "18f", 0.0256, 0.1804, 0.8823], ["O", "18f", 0.03, 0.2038, 0.407]], "relaxed_in": "r²SCAN", "starting_structure": "a guess, made by putting other elements into another crystal's structure, and relaxing or resizing it with learned potentials"}, "ground_state": {"method": "r²SCAN", "program": "dft", "energy_above_hull_meV_per_atom": 0, "band_gap_eV": 0.0, "band_gap_with_spin_orbit_eV": 0.0, "magnetic_order": "ferromagnetic"}, "notes_on_the_results": {"notes": ["It is a half-metal in HSE06: the minority spin has a gap of 5.43 eV, with the Fermi level about 3.6 eV above the gap's lower edge.", "In r²SCAN it is a half-metal too.", "The remaining notes are on the crystal's structure and ground state.", "r²SCAN puts europium's filled 4f states too high, which often closes a gap, and then makes its magnetic order unreliable. In that functional the crystal's electrons nearly fill whole bands, so the real one may well be a semiconductor."]}, "run_times": {"this_property": ["HSE06 single point with band energies (20 atoms, 54 k-points, bands at 6 k-points, spin-polarised): 28 min on 16 vCPUs (Intel Xeon).", "HSE06 single point with band energies (20 atoms, 54 k-points, bands at 6 k-points, spin-polarised): 7.9 min on 32 vCPUs (Intel Xeon).", "PBEsol+U single point, 3 runs (20 atoms, 3×3×3 k-mesh, spin-polarised): 43 s to 1.7 min each on 4 vCPUs (Intel Xeon), summing to 3.5 min.", "PBEsol+U search for the lowest filling of the orbitals (20 atoms, 3×3×3 k-mesh, spin-polarised, light settings): 1.8 min on 16 vCPUs (Intel Xeon).", "Together these used 12 vCPU-hours."]}}